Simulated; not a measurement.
{"reaction": "NbClF4 + HCl → NbCl2F3 + HF", "what": "Protolysis in the gas: the Cl of HCl takes the place of F on Nb, and that leaves with its H.", "about": "One reaction of two uncharged molecules in the gas. The first is a precursor for atomic layer or chemical vapour deposition, a fragment of one or the product of its earlier exchanges, and the other a co-reactant, etchant, by-product or radical that it may meet. Such reactions run where doses overlap, and are only analogues of those on a surface. The reaction was listed by rule, so the same pair may react faster in another way, and its molecules may never have been made. Each is taken as a monomer, though some, such as BH3 and many of Al's, dimerise. Formulas show which atoms are joined, and no multiple bonds.", "method": {"program": "PySCF 2.15.1, in Gaussian basis sets with density fitting. Elements beyond Kr have scalar-relativistic core potentials, and lighter ones no relativity.", "search": "The learned potential OrbMol-v2 searched each molecule's shapes, conformers and spins. It sought the path from random guesses with the bonds half made, and by drawing the free molecules together, and followed each saddle down on both sides. Isomers of one complex are taken to interconvert freely.", "structures": "The lowest few forms of each molecule and the lowest path's saddles were relaxed in ωB97X-D3(BJ), in def2-TZVP with def2-SVP on C and H. So were that path's intermediates, and the reactants' complex and the deepest one where the potential binds them by over 34 kJ/mol, in one whole spin. That functional also gave the harmonic vibrations (by finite differences), the dipoles, the Mayer bond orders and the Hirshfeld charges, whose free atoms are spherical, spin-restricted Hartree–Fock ones.", "energies": "Single points on those structures in def2-TZVPD, with no counterpoise correction. ωB97M-V is the main method, and each molecule has the spin that is lowest in it. Open shells are unrestricted, and so is a singlet saddle, pair's complex or molecule with a partly filled d shell, where ωB97X-D3(BJ) finds that lower. Those states were tested for stability only in that functional, from which the others start. The d⁰ molecules of Cr, Ru and Os were tested too, unless a doubt says otherwise, but are taken as open shells only where all four functionals prefer that by 8 kJ/mol or more, since exact exchange favours it. Other singlet molecules are restricted and untested. r²SCAN has no exact exchange, and usually puts barriers too low. Spin–orbit coupling is left out, but for the levels of free O, OH and halogen atoms, which are from separate first-order PBE0 runs in our DFT code.", "CCSD(T)": "On restricted Hartree–Fock orbitals with a frozen core, in def2-TZVPP, plus MP2's change on going to def2-QZVPP. It isn't extrapolated to a complete basis. Transition metals' outer s and p shells, and the d shells of Ga to Br and In to I, are correlated in these valence bases with no counterpoise correction, which overbinds their saddles and complexes (by up to 26 kJ/mol, or 39%, in a few tests in MP2).", "thermal_terms": "Ideal gases at 1 bar, of rigid rotors with unscaled harmonic vibrations, each in one conformer. The entropy of modes under about 100 cm⁻¹ is damped by Grimme's formula. All the methods share these terms.", "rates": "Transition-state theory from the free reactants over each saddle, with Eckart's tunnelling. That is in series with their meeting, as hard spheres 5 Å across, and with the products' parting, by detailed balance with such a meeting (or for a single product, with its falling apart at kT/h). They're forward rates, in the limit of high pressure, with any complex in a steady state. An error of 10 kJ/mol changes one eightfold at 300 °C. The shared entropies' error can be tenfold too, and isn't in the spread."}, "known_errors": ["Against measurements on small molecules, ωB97M-V missed three of our five marks. Its reaction enthalpies are off by 7 kJ/mol on average (8%) in 27 cases with no transition metal, which passed, and by 20 (24%) in 14 with one, which missed. Its 16 rates of abstraction are off threefold on average, which passed. Its 12 other rates are off twentyfold, and their changes between like cases by 106%, which missed. The worst are its only two of transition metals: Ti(NMe2)4 with NH3 is ten million times too slow, for no known reason, and Fe(CO)4 with H2, which changes spin, 20,000 times too fast. Its 20 activation energies are off by 7 kJ/mol (42%), which missed. In that order CCSD(T), which lacks that Ti case, is off by 6%, 16%, elevenfold, eightfold and 21%. Four more cases have no calculated rate. Nearly all the rates are of silanes and germanes, and none is of Mo, W, Ru, Rh or Ir, nor of an exchange between centres, a silylation, an addition to an oxo or a transfer of O.", "In 47 random cases with a rate, most of them small, a separate search from other random starts gave one over ten times higher in 1 (2%), by 300,000 times, and over ten times lower in 2.", "DFT refines only the potential's lowest saddle for a stage, unless that fails. "], "molecules": {"NbClF4": {"spin": "singlet", "reacting_bonds": ["Nb–F 1.84 Å, order 0.97"], "charges_e": ["Nb +1.06"], "dipole_D": 0.76, "symmetry_number": 2}, "HCl": {"spin": "singlet", "reacting_bonds": ["H–Cl 1.28 Å, order 0.99"], "dipole_D": 1.26, "symmetry_number": 1}, "NbCl2F3": {"spin": "singlet", "reacting_bonds": ["Nb–Cl 2.25 Å, order 1.12"], "charges_e": ["Nb +0.96"], "dipole_D": 0.57, "symmetry_number": 2}, "HF": {"spin": "singlet", "reacting_bonds": ["H–F 0.93 Å, order 0.97"], "dipole_D": 1.9, "symmetry_number": 1}}, "reaction_enthalpy_at_298_K_kJ_mol": {"ωB97M-V": 32.3, "PW6B95-D3(BJ)": 24.9, "PBE0-D3(BJ)": 23.6, "r²SCAN-D4": 31.1, "CCSD(T)": 25.2, "range": "8.7 kJ/mol, 32% of their mean size", "signs": "agree"}, "of_which_zero_point_kJ_mol": 3.9, "reaction_entropy_at_298_K_J_mol_K": -2.4, "ωB97M-V_reaction_free_energy_at_1_bar_kJ_mol": {"100 °C": 33.3, "200 °C": 33.6, "300 °C": 33.9, "400 °C": 34.2}, "paths": [{"whole_spin": "singlet", "tries": 192, "path": "The lowest found. A lower one may exist.", "stages": [{"saddle_between": "the reactants' complex and the products' complex, by descents in DFT", "imaginary_mode_cm-1": "649i", "enthalpy_over_the_free_reactants_at_298_K_kJ_mol": {"ωB97M-V": 26.1, "PW6B95-D3(BJ)": 27.2, "PBE0-D3(BJ)": 20.7, "r²SCAN-D4": 13.2, "CCSD(T)": 24.6, "range": "14.0 kJ/mol, 63% of their mean size", "signs": "agree"}, "of_which_zero_point_kJ_mol": 0.7, "entropy_at_298_K_J_mol_K": -149.3, "parting": ["Nb–F 2.08 Å, order 0.49", "H–Cl 1.53 Å, order 0.52"], "forming": ["Nb–Cl 2.59 Å, order 0.57", "H–F 1.19 Å, order 0.40"], "charge_on_the_first_reactants_atoms_e": 0.0, "structure_Å": "Nb 0.00 0.00 0.00; Cl 2.08 0.83 0.20; F 0.18 -1.78 0.34; F -0.52 0.42 1.73; F 0.07 -0.21 -1.84; F -0.96 1.79 -0.47; Cl -2.55 -0.26 -0.38; H -1.95 1.14 -0.52"}], "lowest_complexes_found": [{"what": "the reactants' complex", "enthalpy_over_the_free_reactants_at_298_K_kJ_mol": {"ωB97M-V": -23.3, "PW6B95-D3(BJ)": -21.8, "PBE0-D3(BJ)": -19.8, "r²SCAN-D4": -24.2, "range": "4.4 kJ/mol, 20% of their mean size", "signs": "agree"}, "entropy_at_298_K_J_mol_K": -121.3, "parting": ["Nb–F 1.87 Å, order 0.92", "H–Cl 1.29 Å, order 0.95"], "forming": ["Nb–Cl 2.89 Å, order 0.30", "H–F 2.54 Å, order 0.00"], "charge_on_the_first_reactants_atoms_e": -0.18}]}], "rates": {"°C": [100, 200, 300, 400], "log10_rate_constant_cm3_per_molecule_and_s": {"ωB97M-V": [-17.9, -16.9, -16.3, -15.8], "PW6B95-D3(BJ)": [-17.9, -16.9, -16.3, -15.8], "PBE0-D3(BJ)": [-17.0, -16.3, -15.7, -15.3], "r²SCAN-D4": [-16.1, -15.5, -15.1, -14.8], "CCSD(T)": [-17.5, -16.7, -16.1, -15.6], "range": [1.8, 1.4, 1.2, 1.0]}, "ωB97M-V_log10_chance_per_collision": [-8.5, -7.6, -7.0, -6.5], "ωB97M-V_limited_at_300_°C_by": "a saddle", "ωB97M-V_tunnelling_factor_at_the_highest_saddle": [1.0, 1.0, 1.0, 1.0]}, "run_times": ["search over shapes, conformers and spins, with the learned potential OrbMol-v2, 4 runs (2 to 6 atoms): 10 to 19 s each on 4 vCPUs (AMD EPYC, Intel Xeon).", "ωB97X-D3(BJ) relaxations and vibrations, and single points in four functionals, in PySCF, 2 runs (6 atoms): 293 to 378 s each on 8 vCPUs (AMD EPYC, Intel Xeon).", "ωB97X-D3(BJ) relaxations and vibrations, and single points in four functionals, in PySCF, 2 runs (2 atoms): 8 to 10 s each on 4 vCPUs (AMD EPYC).", "search for a reaction's path, with the learned potential OrbMol-v2, 2 runs (8 atoms): 167 to 304 s each on 16 vCPUs (AMD EPYC).", "ωB97X-D3(BJ) saddle search and vibrations, and single points in four functionals, in PySCF (8 atoms): 1,527 s on 8 vCPUs (AMD EPYC).", "ωB97X-D3(BJ) relaxation of a complex, its vibrations, and single points in four functionals, in PySCF (8 atoms): 600 s on 8 vCPUs (AMD EPYC).", "CCSD(T) in a triple-zeta basis, and MP2 in that and a quadruple-zeta one, in PySCF (8 atoms): 1,541 s on 16 vCPUs (AMD EPYC).", "CCSD(T) in a triple-zeta basis, and MP2 in that and a quadruple-zeta one, in PySCF, 2 runs (6 atoms): 579 to 883 s each on 8 vCPUs (AMD EPYC, Intel Xeon).", "CCSD(T) in a triple-zeta basis, and MP2 in that and a quadruple-zeta one, in PySCF, 2 runs (2 atoms): 4 s each on 4 vCPUs (AMD EPYC)."]}